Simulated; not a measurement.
{"series": "Selective deposition: Hf(NMe₂)₄ [tetrakis(dimethylamido)hafnium] on a layer of each inhibitor on Ru(0001), with a quarter layer of O in hcp hollows (2×2)", "what_changes": "the inhibitor", "about": "These values are gathered from the members' own records, and the series may have further members that aren't given here. A pair of members is compared in the methods that have both. The methods disagree on it if two put it in opposite orders, each by more than any stated margin, and it's otherwise too close to tell if one is within that margin. Signs are counted likewise. A percentage is null where the mean size is within the margin. Agreement between methods doesn't show that they're right.", "quantities": [{"quantity": "the whole precursor's adsorption energy on the full layer, in eV", "methods_and_checks": ["Plane-wave PAW DFT on slabs in the DFT code. Learned potentials proposed the structures, r²SCAN+rVV10 converged them, and any other method is a single point on those. Energies have no zero-point terms. Each member has the fastest of its searched reactions, by transition-state theory at 250 °C and 10 Pa, so the sort can change along the series. A product can fall back until its by-product leaves, or until a further step uses it up, which is assumed to take a second. An H atom that splits off an arriving molecule on a metal is assumed not to return. The layer is one packing in a small periodic cell, on an ideal slab, and a missing molecule repeats in every cell. A real layer has a range of gaps, and boundaries and dirt, and can spread aside to make room. A co-reactant can also change it, as by hydrolysing a silane's remaining ligands. So these numbers don't say whether a real film grows. No barrier in a layer has been checked against a measurement. Forty cases on layers were searched again, from another seed and with twice the effort. In r²SCAN+rVV10, 76 bound states moved by 0.06 eV on average (5% of the binding), and three were lower by 0.2 to 0.9 eV. 126 reactions' tops moved by 0.15 eV (13% of their mean distance from the gas's level): 12 were lower by 0.2 to 1.3 eV, and 14 higher by 0.2 to 1.0. So the fastest rate at 250 °C moved over a hundredfold on 17 of 75 faces. Both searches share their potentials and their rules for sites, and can miss the same path. These are calculated steps on ideal slabs, and no forecast of whether or where a film grows, even where the methods agree. A rule that we built on such steps called 22 of 50 published cases of selective deposition rightly (44%), where always saying “no selectivity” gets 25."], "members": [{"member": "BuSH [butanethiol]", "r²SCAN+rVV10": -0.63, "rev-vdW-DF2": -0.53, "optB88-vdW": -0.82}, {"member": "SiMe₃(NMe₂) [(dimethylamino)trimethylsilane]", "r²SCAN+rVV10": -1.02, "rev-vdW-DF2": -0.85, "optB88-vdW": -1.18}, {"member": "aniline", "r²SCAN+rVV10": -0.72, "rev-vdW-DF2": -0.61, "optB88-vdW": -0.88}], "agreement": {"margin": 0.1, "all methods": {"on_each_member's_sign": {"agree": 3, "disagree": 0}, "on_each_pair's_order": {"agree": 2, "disagree": 0, "too_close_to_tell": 1}}, "rev-vdW-DF2 against r²SCAN+rVV10": {"on_each_member's_sign": {"agree": 3, "disagree": 0}, "on_each_pair's_order": {"agree": 2, "disagree": 0, "too_close_to_tell": 1}, "mean_difference": 0.127, "mean_absolute_difference_as_percent_of_the_mean_size": 16.0, "mean_absolute_difference_in_changes_between_members_as_percent_of_their_mean_size": 17.9}, "optB88-vdW against r²SCAN+rVV10": {"on_each_member's_sign": {"agree": 3, "disagree": 0}, "on_each_pair's_order": {"agree": 2, "disagree": 0, "too_close_to_tell": 1}, "mean_difference": -0.17, "mean_absolute_difference_as_percent_of_the_mean_size": 21.5, "mean_absolute_difference_in_changes_between_members_as_percent_of_their_mean_size": 7.7}}}, {"quantity": "the energy of the fastest reaction's top on the full layer, from the reactants, in eV", "methods_and_checks": ["Plane-wave PAW DFT on slabs in the DFT code. Learned potentials proposed the structures, r²SCAN+rVV10 converged them, and any other method is a single point on those. Energies have no zero-point terms. Each member has the fastest of its searched reactions, by transition-state theory at 250 °C and 10 Pa, so the sort can change along the series. A product can fall back until its by-product leaves, or until a further step uses it up, which is assumed to take a second. An H atom that splits off an arriving molecule on a metal is assumed not to return. The layer is one packing in a small periodic cell, on an ideal slab, and a missing molecule repeats in every cell. A real layer has a range of gaps, and boundaries and dirt, and can spread aside to make room. A co-reactant can also change it, as by hydrolysing a silane's remaining ligands. So these numbers don't say whether a real film grows. No barrier in a layer has been checked against a measurement. Forty cases on layers were searched again, from another seed and with twice the effort. In r²SCAN+rVV10, 76 bound states moved by 0.06 eV on average (5% of the binding), and three were lower by 0.2 to 0.9 eV. 126 reactions' tops moved by 0.15 eV (13% of their mean distance from the gas's level): 12 were lower by 0.2 to 1.3 eV, and 14 higher by 0.2 to 1.0. So the fastest rate at 250 °C moved over a hundredfold on 17 of 75 faces. Both searches share their potentials and their rules for sites, and can miss the same path. These are calculated steps on ideal slabs, and no forecast of whether or where a film grows, even where the methods agree. A rule that we built on such steps called 22 of 50 published cases of selective deposition rightly (44%), where always saying “no selectivity” gets 25."], "members": [{"member": "BuSH [butanethiol]", "note": "Hf(NMe₂)₄ → C₈H₂₃HfN₄* + H*, by C–H scission, on the face's metal atoms. Its top is a constrained structure, and no saddle.", "r²SCAN+rVV10": 3.33, "rev-vdW-DF2": 3.74, "optB88-vdW": 3.34}, {"member": "SiMe₃(NMe₂) [(dimethylamino)trimethylsilane]", "note": "Hf(NMe₂)₄ → C₈H₂₃HfN₄* + H*, by C–H scission, on the face's metal atoms. Somewhere on its path inhibitors have moved across the face, with no barrier calculated for that.", "r²SCAN+rVV10": -0.02, "rev-vdW-DF2": 0.18, "optB88-vdW": -0.07}, {"member": "aniline", "note": "Hf(NMe₂)₄ → C₈H₂₃HfN₄* + H*, by C–H scission, on the face's metal atoms. Its product has a HfC₈H₂₃N₄ with no bond to the face or the layer. Whether that would stay wasn't calculated.", "r²SCAN+rVV10": 0.79, "rev-vdW-DF2": 1.08, "optB88-vdW": 0.71}], "agreement": {"margin": 0.1, "all methods": {"on_each_member's_sign": {"agree": 2, "disagree": 0, "too_close_to_tell": 1}, "on_each_pair's_order": {"agree": 3, "disagree": 0}}, "rev-vdW-DF2 against r²SCAN+rVV10": {"on_each_member's_sign": {"agree": 2, "disagree": 0, "too_close_to_tell": 1}, "on_each_pair's_order": {"agree": 3, "disagree": 0}, "mean_difference": 0.3, "mean_absolute_difference_as_percent_of_the_mean_size": 21.7, "mean_absolute_difference_in_changes_between_members_as_percent_of_their_mean_size": 6.3}, "optB88-vdW against r²SCAN+rVV10": {"on_each_member's_sign": {"agree": 2, "disagree": 0, "too_close_to_tell": 1}, "on_each_pair's_order": {"agree": 3, "disagree": 0}, "mean_difference": -0.04, "mean_absolute_difference_as_percent_of_the_mean_size": 3.4, "mean_absolute_difference_in_changes_between_members_as_percent_of_their_mean_size": 2.7}}}, {"quantity": "the whole precursor's adsorption energy on the layer with one molecule missing, in eV", "methods_and_checks": ["Plane-wave PAW DFT on slabs in the DFT code. Learned potentials proposed the structures, r²SCAN+rVV10 converged them, and any other method is a single point on those. Energies have no zero-point terms. Each member has the fastest of its searched reactions, by transition-state theory at 250 °C and 10 Pa, so the sort can change along the series. A product can fall back until its by-product leaves, or until a further step uses it up, which is assumed to take a second. An H atom that splits off an arriving molecule on a metal is assumed not to return. The layer is one packing in a small periodic cell, on an ideal slab, and a missing molecule repeats in every cell. A real layer has a range of gaps, and boundaries and dirt, and can spread aside to make room. A co-reactant can also change it, as by hydrolysing a silane's remaining ligands. So these numbers don't say whether a real film grows. No barrier in a layer has been checked against a measurement. Forty cases on layers were searched again, from another seed and with twice the effort. In r²SCAN+rVV10, 76 bound states moved by 0.06 eV on average (5% of the binding), and three were lower by 0.2 to 0.9 eV. 126 reactions' tops moved by 0.15 eV (13% of their mean distance from the gas's level): 12 were lower by 0.2 to 1.3 eV, and 14 higher by 0.2 to 1.0. So the fastest rate at 250 °C moved over a hundredfold on 17 of 75 faces. Both searches share their potentials and their rules for sites, and can miss the same path. These are calculated steps on ideal slabs, and no forecast of whether or where a film grows, even where the methods agree. A rule that we built on such steps called 22 of 50 published cases of selective deposition rightly (44%), where always saying “no selectivity” gets 25."], "members": [{"member": "BuSH [butanethiol]", "r²SCAN+rVV10": -0.59, "rev-vdW-DF2": -0.47, "optB88-vdW": -0.77}, {"member": "SiMe₃(NMe₂) [(dimethylamino)trimethylsilane]", "r²SCAN+rVV10": -2.97, "rev-vdW-DF2": -2.37, "optB88-vdW": -2.65}, {"member": "aniline", "r²SCAN+rVV10": -1.18, "rev-vdW-DF2": -0.91, "optB88-vdW": -1.33}], "agreement": {"margin": 0.1, "all methods": {"on_each_member's_sign": {"agree": 3, "disagree": 0}, "on_each_pair's_order": {"agree": 3, "disagree": 0}}, "rev-vdW-DF2 against r²SCAN+rVV10": {"on_each_member's_sign": {"agree": 3, "disagree": 0}, "on_each_pair's_order": {"agree": 3, "disagree": 0}, "mean_difference": 0.33, "mean_absolute_difference_as_percent_of_the_mean_size": 20.9, "mean_absolute_difference_in_changes_between_members_as_percent_of_their_mean_size": 20.2}, "optB88-vdW against r²SCAN+rVV10": {"on_each_member's_sign": {"agree": 3, "disagree": 0}, "on_each_pair's_order": {"agree": 3, "disagree": 0}, "mean_difference": -0.00333, "mean_absolute_difference_as_percent_of_the_mean_size": 13.7, "mean_absolute_difference_in_changes_between_members_as_percent_of_their_mean_size": 21.0}}}, {"quantity": "the energy of the fastest reaction's top on the layer with one molecule missing, from the reactants, in eV", "methods_and_checks": ["Plane-wave PAW DFT on slabs in the DFT code. Learned potentials proposed the structures, r²SCAN+rVV10 converged them, and any other method is a single point on those. Energies have no zero-point terms. Each member has the fastest of its searched reactions, by transition-state theory at 250 °C and 10 Pa, so the sort can change along the series. A product can fall back until its by-product leaves, or until a further step uses it up, which is assumed to take a second. An H atom that splits off an arriving molecule on a metal is assumed not to return. The layer is one packing in a small periodic cell, on an ideal slab, and a missing molecule repeats in every cell. A real layer has a range of gaps, and boundaries and dirt, and can spread aside to make room. A co-reactant can also change it, as by hydrolysing a silane's remaining ligands. So these numbers don't say whether a real film grows. No barrier in a layer has been checked against a measurement. Forty cases on layers were searched again, from another seed and with twice the effort. In r²SCAN+rVV10, 76 bound states moved by 0.06 eV on average (5% of the binding), and three were lower by 0.2 to 0.9 eV. 126 reactions' tops moved by 0.15 eV (13% of their mean distance from the gas's level): 12 were lower by 0.2 to 1.3 eV, and 14 higher by 0.2 to 1.0. So the fastest rate at 250 °C moved over a hundredfold on 17 of 75 faces. Both searches share their potentials and their rules for sites, and can miss the same path. These are calculated steps on ideal slabs, and no forecast of whether or where a film grows, even where the methods agree. A rule that we built on such steps called 22 of 50 published cases of selective deposition rightly (44%), where always saying “no selectivity” gets 25."], "members": [{"member": "BuSH [butanethiol]", "note": "Hf(NMe₂)₄ → C₈H₂₃HfN₄* + H*, by C–H scission, on the face's metal atoms. Its product has a HfC₈H₂₃N₄ with no bond to the face or the layer. Whether that would stay wasn't calculated.", "r²SCAN+rVV10": 1.74, "rev-vdW-DF2": 2.02, "optB88-vdW": 1.52}, {"member": "SiMe₃(NMe₂) [(dimethylamino)trimethylsilane]", "note": "Hf(NMe₂)₄ → C₈H₂₃HfN₄* + H*, by C–H scission, on the face's metal atoms.", "r²SCAN+rVV10": -2.23, "rev-vdW-DF2": -1.66, "optB88-vdW": -1.85}, {"member": "aniline", "note": "Hf(NMe₂)₄ → C₈H₂₃HfN₄* + H*, by C–H scission, on the face's metal atoms.", "r²SCAN+rVV10": -0.26, "rev-vdW-DF2": 0.05, "optB88-vdW": -0.27}], "agreement": {"margin": 0.1, "all methods": {"on_each_member's_sign": {"agree": 2, "disagree": 0, "too_close_to_tell": 1}, "on_each_pair's_order": {"agree": 3, "disagree": 0}}, "rev-vdW-DF2 against r²SCAN+rVV10": {"on_each_member's_sign": {"agree": 2, "disagree": 0, "too_close_to_tell": 1}, "on_each_pair's_order": {"agree": 3, "disagree": 0}, "mean_difference": 0.387, "mean_absolute_difference_as_percent_of_the_mean_size": 27.4, "mean_absolute_difference_in_changes_between_members_as_percent_of_their_mean_size": 7.3}, "optB88-vdW against r²SCAN+rVV10": {"on_each_member's_sign": {"agree": 3, "disagree": 0}, "on_each_pair's_order": {"agree": 3, "disagree": 0}, "mean_difference": 0.05, "mean_absolute_difference_as_percent_of_the_mean_size": 14.4, "mean_absolute_difference_in_changes_between_members_as_percent_of_their_mean_size": 15.1}}}]}